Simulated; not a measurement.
{"material": "P4/nmm LaCuOSe(100) on F-43m ZnTe(110)", "family": "junctions of semiconductors and insulators", "design": {"substrate": "ZnTe", "film": "LaCuOSe", "fit": 1}, "method": "One abrupt interface between two stoichiometric slabs in vacuum, at 0 K, with the film strained to the substrate. Indices are on the axes of each space group's standard setting. Each crystal was relaxed beforehand in r²SCAN+rVV10 in VASP. The learned potential PET-MAD ranked its faces and endings, and with D3 chose the arrangement, and but for magnetic metals and some other magnets set the film's thinning and inner displacements and each slab's far face, which DFT holds as they are. r²SCAN+rVV10 in our DFT code (PAW, 480 eV, dipole correction) relaxed up to 6 Å on each side of the interface, and the same atoms of each slab alone, for up to three pairs of endings. The values are those of the pair with the highest work of separation less the cost of its two cuts, which is the potential's less what the bare slabs gain in DFT. Band edges are those of the unstrained bulk crystals in HSE06, plus any spin–orbit shift from r²SCAN in VASP, lined up by the atoms' potentials in each slab's middle, and followed to the interface along any field there.", "check_against_measurements": {"summary": "The valence offsets were compared with published measurements on 103 pairs, whatever face was measured, and the conduction offsets on 40, many of them derived from measured gaps. They were 0.91 and 0.93 eV off (root mean square). Half of the valence offsets were within 0.38 eV, but 19 missed by over 1 eV, and the worst by 3.9 eV. Sorted afterwards, those with a face that is said to be made neutral by a partly filled plane, or with a warning of a field, did no better than predicting no change, and those with a gap of over 6 eV were about 1.2 eV off. The work and the dipole are unchecked. About a fifth of the library was added after this comparison: most of its magnets, ordered alloys and semimetals, every crystal of over 24 atoms, and those with Pr, Nd or a noble gas.", "properties": {"valence offset": {"bar": "missed, with a mean error in a change of 0.92 eV, against a bar of 0.35 and 1.76 for predicting no change", "least_change_taken_as_resolved": "0.95 eV"}, "conduction offset": {"bar": "missed, with a mean error in a change of 0.70 eV, against a bar of 0.35 and 1.42 for predicting no change", "least_change_taken_as_resolved": "0.95 eV"}}}, "known_limit": "Our DFT code often warns that a k-mesh, which is shifted off Γ, lacks the crystal's symmetry. For 107 bulk crystals with that warning, the HSE06 gaps were within 0.1 eV of VASP's. Its effect on the slabs is untested.", "warnings": ["Nothing tests how far the two crystals would react in time, or whether this interface could be grown. Other faces, endings or oxygen contents can give very different values."], "substrate": {"formula": "ZnTe", "space_group": "F-43m", "lattice_lengths_A": [6.085, 6.085, 6.085], "face": "(110)", "cells_in_the_ending": 1, "outer_planes_before_relaxing": "ZnTe, ZnTe at 2.2 Å", "on_the_relaxed_bare_face": "each element's outermost atom lies at a depth of 0.0 Å for Te and 0.7 Å for Zn", "hse06_gap_eV": 2.03, "r2scan_rvv10_gap_without_spin_orbit_coupling_eV": 1.83, "spin_orbit_coupling_included": true, "bare_ionisation_energy_eV": 5.37, "bare_electron_affinity_eV": 3.34}, "film": {"formula": "LaCuOSe", "space_group": "P4/nmm", "lattice_lengths_A": [4.043, 4.043, 8.748], "face": "(100)", "cells_in_the_ending": 1, "outer_planes_before_relaxing": "LaCuOSe, LaCuOSe at 2.0 Å", "on_the_relaxed_bare_face": "each element's outermost atom lies at a depth of 0.0 Å for Se, 0.0 Å for O, 0.3 Å for La and 0.7 Å for Cu", "note": "The lattice lengths are the unstrained crystal's, and the bare levels the strained film's.", "hse06_gap_eV": 2.62, "r2scan_rvv10_gap_without_spin_orbit_coupling_eV": 1.82, "spin_orbit_coupling_included": true, "bare_ionisation_energy_eV": 4.33, "bare_electron_affinity_eV": 1.71}, "fit": "3 cells of LaCuOSe(100) on 4 of ZnTe(110), with [001] along [1-10], in 104.7 Å² and 180 atoms; the film is strained by +0.4% and −1.6% in the plane and +0.6% along its normal", "values": {"valence_offset_eV": 0.27, "conduction_offset_eV": 0.86, "work_of_separation_J_per_m2": 0.45, "shortest_distance_across_A": 2.53, "interface_dipole_eV": -0.77, "alignment": "staggered (type II), with the lower conduction edge in ZnTe and the higher valence edge in LaCuOSe"}, "standard_errors": {}, "definitions": {"valence_offset_eV": "The film's valence edge less the substrate's.", "conduction_offset_eV": "The film's conduction edge less the substrate's.", "work_of_separation_J_per_m2": "The energy to part the interface into two relaxed slabs, with the film still strained.", "shortest_distance_across_A": "The shortest distance between an atom of the substrate and one of the film.", "interface_dipole_eV": "How far joining raises the film's levels against the substrate's, from where a common vacuum level puts them."}, "search": ["the learned potential PET-MAD, with D3's dispersion, relaxed 32 placings, and has a work of separation of 0.51 J/m² for this one", "ZnTe ends, before relaxing and in one cell of its face, in ZnTe, ZnTe at 2.2 Å", "LaCuOSe ends, before relaxing and in one cell of its face, in LaCuOSe, LaCuOSe at 2.0 Å"], "other_endings": [], "bonding": "shortest distance across 2.53 Å (Se–Zn, the film's atom first); contacts within 1.17 times their covalent radii and 0.7 Å of both atoms' shortest: Se–Zn 1.9 per nm² at 2.53–2.54 Å, Cu–Zn 1.0 per nm² at 2.97 Å, Cu–Te 1.0 per nm² at 3.05 Å, La–Te 2.9 per nm² at 3.44–3.54 Å, La–Zn 1.0 per nm² at 3.56 Å", "structure": {"cell_A": [[8.606, 0.0, 0.0], [0.0, 12.171, 0.0], [0.0, 0.0, 50.4]], "symbols": "Zn Te Zn Te Zn Te Zn Te Zn Te Zn Te Zn Te Zn Te Zn Te Zn Te Zn Te Zn Te Zn Te Zn Te Zn Te Zn Te Zn Te Zn Te Zn Te Zn Te Zn Te Zn Te Zn Te Zn Te Zn Te Zn Te Zn Te Zn Te Zn Te Zn Te Zn Te Zn Te Zn Te Zn Te Zn Te Zn Te La Cu O Se La Cu O Se La Cu O Se La Cu O Se La Cu O Se La Cu O Se La Cu O Se La Cu O Se La Cu O Se La Cu O Se La Cu O Se La Cu O Se La Cu O Se La Cu O Se La Cu O Se La Cu O Se La Cu O Se La Cu O Se La Cu O Se La Cu O Se La Cu O Se La Cu O Se La Cu O Se La Cu O Se La Cu O Se La Cu O Se La Cu O Se", "substrate_atoms": 72, "positions_from_the_learned_potential_A": [[8.6, 11.7, 7.74], [2.15, 4.4, 7.02], [2.15, 3.06, 9.28], [8.6, 1.53, 9.38], [0.0, 6.07, 11.53], [2.15, 4.55, 11.49], [2.15, 3.04, 13.65], [0.0, 1.52, 13.65], [0.0, 0.0, 15.8], [2.15, 4.56, 15.8], [2.15, 3.04, 17.95], [0.0, 1.52, 17.95], [8.59, 12.09, 20.02], [2.17, 4.64, 20.04], [2.2, 3.04, 22.08], [8.6, 1.61, 22.03], [8.59, 11.86, 23.69], [2.06, 4.27, 24.33], [8.6, 5.62, 7.74], [2.15, 10.49, 7.02], [2.15, 9.14, 9.28], [8.6, 7.61, 9.38], [0.0, 12.16, 11.53], [2.15, 10.63, 11.49], [2.15, 9.13, 13.65], [0.0, 7.61, 13.65], [0.0, 6.09, 15.8], [2.15, 10.65, 15.8], [2.15, 9.13, 17.95], [0.0, 7.61, 17.95], [8.58, 6.11, 20.09], [2.17, 10.62, 20.1], [2.25, 9.11, 22.26], [8.58, 7.71, 22.22], [0.0, 5.59, 23.63], [2.1, 10.63, 24.35], [4.3, 11.7, 7.74], [6.45, 4.4, 7.02], [6.45, 3.06, 9.28], [4.3, 1.53, 9.38], [4.3, 6.07, 11.53], [6.45, 4.55, 11.49], [6.45, 3.04, 13.65], [4.3, 1.52, 13.65], [4.3, 0.0, 15.8], [6.45, 4.56, 15.8], [6.45, 3.04, 17.95], [4.3, 1.52, 17.95], [4.31, 0.0, 20.11], [6.43, 4.59, 20.12], [6.4, 3.03, 22.22], [4.29, 1.49, 22.31], [4.15, 0.16, 24.63], [6.51, 4.31, 24.56], [4.3, 5.62, 7.74], [6.45, 10.49, 7.02], [6.45, 9.14, 9.28], [4.3, 7.61, 9.38], [4.3, 12.16, 11.53], [6.45, 10.63, 11.49], [6.45, 9.13, 13.65], [4.3, 7.61, 13.65], [4.3, 6.09, 15.8], [6.45, 10.65, 15.8], [6.45, 9.13, 17.95], [4.3, 7.61, 17.95], [4.32, 6.16, 20.16], [6.43, 10.61, 20.15], [6.37, 9.19, 22.4], [4.33, 7.52, 22.47], [4.22, 5.73, 24.5], [6.42, 10.8, 24.57], [8.3, 5.74, 43.11], [5.15, 3.71, 42.77], [0.71, 3.7, 43.28], [4.11, 5.74, 43.38], [2.26, 3.71, 41.42], [5.25, 5.74, 41.17], [1.08, 5.73, 41.32], [6.86, 3.71, 41.09], [8.54, 5.74, 39.18], [5.33, 3.72, 39.14], [1.16, 3.71, 39.25], [3.9, 5.74, 39.18], [2.36, 3.72, 37.18], [5.43, 5.73, 37.18], [1.13, 5.73, 37.18], [6.89, 3.7, 37.18], [8.52, 5.72, 35.15], [5.44, 3.72, 35.15], [1.14, 3.7, 35.15], [3.99, 5.75, 35.15], [2.36, 3.72, 33.11], [5.43, 5.73, 33.11], [1.13, 5.73, 33.11], [6.89, 3.7, 33.11], [8.52, 5.73, 31.12], [5.4, 3.73, 31.12], [1.14, 3.7, 31.09], [3.97, 5.76, 31.09], [2.33, 3.7, 29.01], [5.46, 5.72, 29.13], [1.12, 5.72, 29.09], [6.8, 3.66, 29.05], [8.51, 5.71, 27.15], [5.18, 3.65, 27.19], [0.9, 3.69, 27.22], [4.02, 5.8, 27.02], [8.3, 9.79, 43.11], [5.15, 7.77, 42.77], [0.71, 7.76, 43.28], [4.11, 9.8, 43.38], [2.26, 7.76, 41.42], [5.25, 9.8, 41.17], [1.08, 9.79, 41.32], [6.86, 7.77, 41.09], [8.54, 9.79, 39.18], [5.33, 7.77, 39.14], [1.16, 7.76, 39.25], [3.9, 9.8, 39.18], [2.36, 7.77, 37.18], [5.43, 9.79, 37.18], [1.13, 9.79, 37.18], [6.89, 7.76, 37.18], [8.52, 9.78, 35.15], [5.44, 7.77, 35.15], [1.14, 7.76, 35.15], [3.99, 9.8, 35.15], [2.36, 7.77, 33.11], [5.43, 9.79, 33.11], [1.13, 9.79, 33.11], [6.89, 7.76, 33.11], [8.52, 9.8, 31.1], [5.42, 7.79, 31.08], [1.13, 7.76, 31.1], [3.95, 9.81, 31.15], [2.29, 7.77, 29.0], [5.35, 9.83, 29.17], [1.1, 9.8, 29.05], [6.97, 7.76, 29.14], [0.03, 9.8, 27.0], [5.19, 7.77, 27.62], [0.92, 7.71, 27.05], [3.96, 9.71, 27.16], [8.3, 1.68, 43.11], [5.15, 11.83, 42.77], [0.71, 11.82, 43.28], [4.11, 1.68, 43.38], [2.26, 11.82, 41.42], [5.25, 1.68, 41.17], [1.08, 1.68, 41.32], [6.86, 11.83, 41.09], [8.54, 1.68, 39.18], [5.33, 11.83, 39.14], [1.16, 11.82, 39.25], [3.9, 1.68, 39.18], [2.36, 11.83, 37.18], [5.43, 1.68, 37.18], [1.13, 1.68, 37.18], [6.89, 11.81, 37.18], [8.52, 1.67, 35.15], [5.44, 11.83, 35.15], [1.14, 11.82, 35.15], [3.99, 1.69, 35.15], [2.36, 11.83, 33.11], [5.43, 1.68, 33.11], [1.13, 1.68, 33.11], [6.89, 11.81, 33.11], [8.52, 1.67, 31.1], [5.43, 11.83, 31.07], [1.14, 11.82, 31.08], [3.99, 1.68, 31.04], [2.32, 11.82, 28.98], [5.34, 1.61, 28.95], [1.12, 1.68, 29.06], [6.89, 11.82, 29.05], [8.49, 1.71, 27.13], [5.16, 11.76, 27.32], [0.93, 11.9, 27.11], [3.99, 1.6, 26.72]], "relaxed_positions_A": [[8.6, 11.7, 7.74], [2.15, 4.4, 7.02], [2.15, 3.06, 9.28], [8.6, 1.53, 9.38], [0.0, 6.07, 11.53], [2.15, 4.55, 11.49], [2.15, 3.04, 13.65], [0.0, 1.52, 13.65], [0.0, 0.0, 15.8], [2.15, 4.56, 15.8], [2.15, 3.04, 17.95], [0.0, 1.52, 17.95], [8.59, 12.09, 20.04], [2.17, 4.64, 20.03], [2.23, 3.05, 22.09], [8.61, 1.61, 22.06], [8.62, 11.8, 23.65], [2.09, 4.28, 24.35], [8.6, 5.62, 7.74], [2.15, 10.49, 7.02], [2.15, 9.14, 9.28], [8.6, 7.61, 9.38], [0.0, 12.16, 11.53], [2.15, 10.63, 11.49], [2.15, 9.13, 13.65], [0.0, 7.61, 13.65], [0.0, 6.09, 15.8], [2.15, 10.65, 15.8], [2.15, 9.13, 17.95], [0.0, 7.61, 17.95], [8.58, 6.11, 20.1], [2.18, 10.62, 20.1], [2.26, 9.13, 22.28], [8.6, 7.7, 22.23], [0.03, 5.56, 23.61], [2.12, 10.61, 24.39], [4.3, 11.7, 7.74], [6.45, 4.4, 7.02], [6.45, 3.06, 9.28], [4.3, 1.53, 9.38], [4.3, 6.07, 11.53], [6.45, 4.55, 11.49], [6.45, 3.04, 13.65], [4.3, 1.52, 13.65], [4.3, 0.0, 15.8], [6.45, 4.56, 15.8], [6.45, 3.04, 17.95], [4.3, 1.52, 17.95], [4.31, 0.0, 20.12], [6.44, 4.58, 20.12], [6.4, 3.01, 22.24], [4.29, 1.47, 22.31], [4.17, 0.14, 24.67], [6.52, 4.33, 24.55], [4.3, 5.62, 7.74], [6.45, 10.49, 7.02], [6.45, 9.14, 9.28], [4.3, 7.61, 9.38], [4.3, 12.16, 11.53], [6.45, 10.63, 11.49], [6.45, 9.13, 13.65], [4.3, 7.61, 13.65], [4.3, 6.09, 15.8], [6.45, 10.65, 15.8], [6.45, 9.13, 17.95], [4.3, 7.61, 17.95], [4.33, 6.16, 20.17], [6.43, 10.61, 20.14], [6.37, 9.18, 22.39], [4.33, 7.52, 22.47], [4.24, 5.75, 24.51], [6.43, 10.79, 24.53], [8.29, 5.73, 43.13], [5.14, 3.7, 42.8], [0.7, 3.7, 43.31], [4.1, 5.73, 43.41], [2.24, 3.7, 41.44], [5.24, 5.73, 41.19], [1.07, 5.73, 41.34], [6.85, 3.7, 41.12], [8.53, 5.73, 39.2], [5.32, 3.71, 39.17], [1.14, 3.7, 39.28], [3.89, 5.73, 39.21], [2.35, 3.71, 37.21], [5.42, 5.73, 37.21], [1.12, 5.73, 37.21], [6.87, 3.69, 37.21], [8.51, 5.72, 35.17], [5.42, 3.71, 35.17], [1.13, 3.69, 35.17], [3.98, 5.74, 35.17], [2.35, 3.71, 33.14], [5.42, 5.73, 33.14], [1.12, 5.73, 33.14], [6.87, 3.69, 33.14], [8.51, 5.73, 31.14], [5.39, 3.73, 31.16], [1.13, 3.69, 31.1], [3.95, 5.75, 31.12], [2.32, 3.7, 29.02], [5.44, 5.72, 29.17], [1.11, 5.72, 29.09], [6.81, 3.66, 29.1], [8.48, 5.71, 27.16], [5.23, 3.66, 27.24], [0.88, 3.69, 27.2], [4.04, 5.79, 27.04], [8.29, 9.79, 43.13], [5.14, 7.76, 42.8], [0.7, 7.75, 43.31], [4.1, 9.79, 43.41], [2.24, 7.75, 41.44], [5.24, 9.79, 41.19], [1.07, 9.78, 41.34], [6.85, 7.76, 41.12], [8.53, 9.79, 39.2], [5.32, 7.76, 39.17], [1.14, 7.76, 39.28], [3.89, 9.79, 39.21], [2.35, 7.77, 37.21], [5.42, 9.78, 37.21], [1.12, 9.78, 37.21], [6.87, 7.75, 37.21], [8.51, 9.77, 35.17], [5.42, 7.77, 35.17], [1.13, 7.75, 35.17], [3.98, 9.8, 35.17], [2.35, 7.77, 33.14], [5.42, 9.78, 33.14], [1.12, 9.78, 33.14], [6.87, 7.75, 33.14], [8.51, 9.79, 31.12], [5.42, 7.79, 31.08], [1.13, 7.76, 31.11], [3.94, 9.79, 31.18], [2.28, 7.77, 29.0], [5.34, 9.83, 29.2], [1.08, 9.79, 29.05], [6.99, 7.76, 29.16], [-0.02, 9.79, 27.02], [5.19, 7.76, 27.66], [0.88, 7.71, 27.03], [3.99, 9.71, 27.16], [8.29, 1.67, 43.13], [5.14, 11.82, 42.8], [0.7, 11.81, 43.31], [4.1, 1.67, 43.41], [2.24, 11.81, 41.44], [5.24, 1.68, 41.19], [1.07, 1.67, 41.34], [6.85, 11.82, 41.12], [8.53, 1.67, 39.2], [5.32, 11.82, 39.17], [1.14, 11.81, 39.28], [3.89, 1.68, 39.21], [2.35, 11.82, 37.21], [5.42, 1.67, 37.21], [1.12, 1.67, 37.21], [6.87, 11.81, 37.21], [8.51, 1.66, 35.17], [5.42, 11.82, 35.17], [1.13, 11.81, 35.17], [3.98, 1.68, 35.17], [2.35, 11.82, 33.14], [5.42, 1.67, 33.14], [1.12, 1.67, 33.14], [6.87, 11.81, 33.14], [8.51, 1.67, 31.12], [5.41, 11.8, 31.1], [1.13, 11.82, 31.1], [3.98, 1.67, 31.06], [2.3, 11.81, 28.99], [5.35, 1.61, 28.99], [1.1, 1.68, 29.06], [6.91, 11.81, 29.1], [8.47, 1.7, 27.13], [5.15, 11.78, 27.42], [0.9, 11.88, 27.09], [4.04, 1.61, 26.74]], "largest_force_eV_per_A": 0.032}, "run_times": ["structure search with the learned potential PET-MAD and D3 (180 atoms): 279 s on 16 vCPUs (AMD EPYC).", "r²SCAN+rVV10 potentials and edges of a bulk crystal in our DFT code, 2 runs (2 to 8 atoms): 4 to 5 s each on 16 vCPUs (AMD EPYC).", "HSE06 band edges of a bulk crystal in our DFT code, 2 runs (2 to 8 atoms): 14 to 26 s each on 16 vCPUs (Intel Xeon).", "r²SCAN+rVV10 relaxation of a slab in our DFT code, 3 runs (72 to 180 atoms): 46 to 715 s each on 16 vCPUs (Intel Xeon).", "r²SCAN+rVV10 single point of a slab in our DFT code, 3 runs (72 to 180 atoms): 97 to 640 s each on 16 vCPUs (Intel Xeon)."]}